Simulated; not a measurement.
{"subject": "Diffusion of N as an interstitial along the Σ5 (310)[001] symmetric tilt boundary of NiAl (CsCl type)", "series": ["Interstitials diffusing along the Σ5 (310)[001] symmetric tilt boundary of NiAl (CsCl type), in which the moving element changes", "Diffusion of N as an interstitial along grain boundaries of NiAl (CsCl type), in which the boundary changes"], "method": "Plane-wave PAW r²SCAN, at a cutoff of 510 eV, with no spin–orbit coupling, zero-point energy, tunnelling or entropy. The periodic cell has 168 sites and one defect, 8.6 Å from its images. Its size is fixed, as are the atoms at its second boundary, 13.1 Å away. The perfect crystal's cell has 128 sites, and meshes that are about as dense. A learned potential proposed the defect's forms and the hops between them, some of several atoms at once, within about 4.5 Å of the boundary. An optimiser of ours then relaxed on r²SCAN's forces the forms that might be lowest, and the forms and saddles of the lowest routes, aiming at 0.03 eV/Å, on 5 k-points and with a Gaussian smearing of 0.25 eV. Those runs had no spin. Hops in which atoms pass from site to site in a ring round the cell, or that take an antisite about half its width from the rest of the defect, were left out. Each relaxed hop was traced from end to end, in steps that move no atom by more than about 1 Å, so a short one may have no points but its ends and its top. No frequencies were calculated. Each energy is a single point on 28 k-points, with a search for lower electronic states, extrapolated from a smearing of 0.15 eV. There the program solves a few k-points and interpolates to the rest, and the search's trials take a coarser mesh. The other methods are such single points on r²SCAN's deciding structures, on 28 k-points, scaled to their own volume of NiAl: PBEsol (480 eV, lengths × 0.9993) and RPBE (480 eV, lengths × 1.0186). Lengths, charges and moments are r²SCAN's. A route is a chain of hops that carries N on without end, at least partly along the named direction, and its migration barrier is its highest point over that defect's lowest form. Each migration barrier counts from the lowest state in its own cell, so where the boundary binds the mover it can have a higher one than the crystal and still carry more.", "known_errors": "In random cases without a gap, a second search, twice as hard and on another potential, changed the easiest direction's value by 0.03 eV on average (2% of the mean value), and by over 0.1 eV in 4 of 32, and the other direction's by 0.02 eV on average (1% of the mean value), and by over 0.1 eV in 3 of 32. In tests, mostly of metals' grain boundaries, a new search in a cell of about twice the area changed the easiest direction's value by 0.15 eV on average (8% of the mean value), and by over 0.1 eV in 7 of 12, and the other direction's by 0.13 eV on average (6% of the mean value), and by over 0.1 eV in 3 of 11. One ordered boundary or interface at 0 K isn't a real one, which is more disordered and has many routes.", "lab_check": "Too few measurements could be compared to pass or fail our migration barriers in conducting compounds. The mean error of r²SCAN was 1.56 eV for 3 loosely measured activation energies of guests in films of TiN (205% of their size, with all of ours too high). Such measurements disagree widely, and a film may have open gaps between its grains.", "clean_boundary": {"method": "r²SCAN", "crystal": "CsCl type", "sigma": 5, "disorientation_deg": 36.87, "energy_J_m2": 1.22, "excess_volume_A": 0.39, "work_of_separation_J_m2": 3.52, "roomiest_hole_radius_A": 2.18, "roomiest_hole_radius_in_the_bulk_A": 1.6, "repeat_in_coincidence_cells": 1, "found_by": "A search of 664 trials on interatomic potentials, ranked by the learned PET-MAD, varied the grains' slide, the boundary's number of atoms and its repeat, at the crystal's composition. r²SCAN relaxed the lowest candidates, and this is the lowest of those that ended soundly, or the simplest that ties with it."}, "in_the_perfect_crystal": [{"defect": "N as an interstitial", "searched": {"PET-MAD": {"starts": 23, "forms": 2, "paths": 15}, "r²SCAN": {"forms": 2, "paths": 1}}, "forms": [{"form": "A", "N": {"neighbours_A": {"Ni": [1.85, 1.85], "Al": [1.98, 1.98, 1.98, 1.98]}, "next_atom_beyond_those_A": 3.24, "Voronoi_volume_A3": 7.3, "Bader_charge_e": -2.29}, "over_the_lowest_form_eV": {"r²SCAN": 0.0}}, {"form": "B", "N": {"neighbours_A": {"Al": [1.79, 1.79], "Ni": [2.0, 2.0, 2.0, 2.01]}, "next_atom_beyond_those_A": 3.24, "Voronoi_volume_A3": 7.2}, "over_the_lowest_form_eV": {"r²SCAN": 0.16}}], "main_hops": [{"hop": 1, "between_forms": ["A", "B"], "atoms_that_move_A": [["N", 1.43]], "N_at_the_top": {"neighbours_A": {"Al": [1.81, 1.81], "Ni": [1.88, 1.88]}, "next_atom_beyond_those_A": 2.57, "Voronoi_volume_A3": 8.0, "Bader_charge_e": -1.93}, "top_over_its_two_ends_eV": {"r²SCAN": [0.54, 0.38]}, "top_over_the_lowest_form_eV": {"r²SCAN": 0.54}}], "lowest_route_in_any_direction": {"hops_in_a_repeat": 2, "repeat_A": 2.86, "highest_hop": 1, "migration_barrier_eV": {"r²SCAN": 0.54, "PBEsol": 0.51, "RPBE": 0.41}}}], "at_the_boundary": [{"defect": "N as an interstitial", "searched": {"PET-MAD": {"starts": 119, "forms": 33, "paths": 151}, "r²SCAN": {"forms": 7, "paths": 12, "further_tops_looked_at": 4}}, "forms": [{"form": "A", "N": {"height_A": 0.6, "neighbours_A": {"Al": [1.8, 1.82, 2.04], "Ni": [2.03, 2.03]}, "next_atom_beyond_those_A": 3.17, "Voronoi_volume_A3": 9.5}, "over_the_lowest_form_eV": {"r²SCAN": 0.0}}, {"form": "B", "N": {"height_A": 0.0, "neighbours_A": {"Al": [1.9, 1.9, 2.17, 2.18], "Ni": [1.93, 1.94]}, "next_atom_beyond_those_A": 3.36, "Voronoi_volume_A3": 8.2}, "over_the_lowest_form_eV": {"r²SCAN": 0.02}}, {"form": "C", "N": {"height_A": 0.0, "neighbours_A": {"Al": [1.91, 1.91, 1.91, 1.91], "Ni": [2.01]}, "next_atom_beyond_those_A": 2.91, "Voronoi_volume_A3": 8.8}, "over_the_lowest_form_eV": {"r²SCAN": 0.26}}, {"form": "D", "N": {"height_A": 0.0, "neighbours_A": {"Al": [1.83, 1.91, 1.91], "Ni": [2.18, 2.19]}, "next_atom_beyond_those_A": 2.74, "Voronoi_volume_A3": 9.7}, "over_the_lowest_form_eV": {"r²SCAN": 0.35}}, {"form": "E", "N": {"height_A": 0.36, "neighbours_A": {"Ni": [1.92, 1.93, 2.06, 2.06], "Al": [1.95, 2.01]}, "next_atom_beyond_those_A": 2.73, "Voronoi_volume_A3": 8.2}, "over_the_lowest_form_eV": {"r²SCAN": 0.75}}, {"form": "F", "N": {"height_A": 0.0, "neighbours_A": {"Al": [2.01, 2.01], "Ni": [2.17, 2.18, 2.18, 2.19, 2.35, 2.37]}, "next_atom_beyond_those_A": 3.05, "Voronoi_volume_A3": 8.8}, "over_the_lowest_form_eV": {"r²SCAN": 1.03}}], "main_hops": [{"hop": 1, "between_forms": ["A", "D"], "atoms_that_move_A": [["N", 0.86]], "N_at_the_top": {"height_A": 0.15, "neighbours_A": {"Al": [1.82, 1.87, 1.91], "Ni": [2.1]}, "next_atom_beyond_those_A": 2.46, "Voronoi_volume_A3": 10.0}, "top_over_its_two_ends_eV": {"r²SCAN": [0.37, 0.02]}, "top_over_the_lowest_form_eV": {"r²SCAN": 0.37}}, {"hop": 2, "between_forms": ["C", "D"], "atoms_that_move_A": [["N", 1.61]], "N_at_the_top": {"height_A": 0.0, "neighbours_A": {"Al": [2.03, 2.03, 2.07, 2.34, 2.35, 2.43], "Ni": [2.18, 2.19]}, "next_atom_beyond_those_A": 2.99, "Voronoi_volume_A3": 8.8}, "top_over_its_two_ends_eV": {"r²SCAN": [0.24, 0.15]}, "top_over_the_lowest_form_eV": {"r²SCAN": 0.5}}, {"hop": 3, "between_forms": ["E", "F"], "atoms_that_move_A": [["N", 1.13]], "N_at_the_top": {"height_A": 0.0, "neighbours_A": {"Ni": [2.05, 2.06, 2.06, 2.06], "Al": [2.08, 2.08]}, "next_atom_beyond_those_A": 2.49, "Voronoi_volume_A3": 8.8}, "top_over_its_two_ends_eV": {"r²SCAN": [0.35, 0.07]}, "top_over_the_lowest_form_eV": {"r²SCAN": 1.1}}, {"hop": 4, "between_forms": ["B", "F"], "atoms_that_move_A": [["N", 2.11]], "N_at_the_top": {"height_A": 0.0, "neighbours_A": {"Al": [1.89, 1.89], "Ni": [1.89, 1.89]}, "next_atom_beyond_those_A": 2.77, "Voronoi_volume_A3": 9.5}, "top_over_its_two_ends_eV": {"r²SCAN": [1.12, 0.12]}, "top_over_the_lowest_form_eV": {"r²SCAN": 1.15}}, {"hop": 5, "between_forms": ["C", "B"], "atoms_that_move_A": [["N", 1.86]], "N_at_the_top": {"height_A": 0.0, "neighbours_A": {"Al": [1.8, 1.8], "Ni": [1.86]}, "next_atom_beyond_those_A": 2.44, "Voronoi_volume_A3": 9.7}, "top_over_its_two_ends_eV": {"r²SCAN": [1.17, 1.4]}, "top_over_the_lowest_form_eV": {"r²SCAN": 1.43}}, {"hop": 6, "between_forms": ["A", "E"], "atoms_that_move_A": [["N", 3.38]], "N_at_the_top": {"height_A": 1.17, "neighbours_A": {"Al": [1.84, 1.86], "Ni": [1.88, 1.88]}, "next_atom_beyond_those_A": 2.56, "Voronoi_volume_A3": 8.7}, "top_over_its_two_ends_eV": {"r²SCAN": [1.45, 0.7]}, "top_over_the_lowest_form_eV": {"r²SCAN": 1.45}}], "lowest_route_along_[001]": {"hops_in_a_repeat": 4, "repeat_A": {"[001]": 2.86, "[1-30]": 0.0}, "highest_hop": 2, "migration_barrier_eV": {"r²SCAN": 0.5, "PBEsol": 0.37, "RPBE": 0.49}}, "lowest_route_along_[1-30]": {"hops_in_a_repeat": 5, "repeat_A": {"[001]": 2.86, "[1-30]": 9.06}, "highest_hop": 6, "migration_barrier_eV": {"r²SCAN": 1.45, "PBEsol": 1.4, "RPBE": 1.3}}}], "result": {"in the perfect crystal": {"migration_barrier_eV": {"r²SCAN": 0.54, "PBEsol": 0.51, "RPBE": 0.41}}, "along [001]": {"migration_barrier_eV": {"r²SCAN": 0.5, "PBEsol": 0.37, "RPBE": 0.49}}, "along [1-30]": {"migration_barrier_eV": {"r²SCAN": 1.45, "PBEsol": 1.4, "RPBE": 1.3}}, "segregation_energy_eV_negative_if_bound": {"r²SCAN": -1.37, "PBEsol": -1.27, "RPBE": -1.25}, "easiest_top_over_the_lowest_state_in_the_perfect_crystal_eV": {"r²SCAN": -0.87, "PBEsol": -0.9, "RPBE": -0.76}, "easiest_direction_less_the_perfect_crystal_eV": {"r²SCAN": -0.04, "PBEsol": -0.14, "RPBE": 0.08}, "agreement": "The methods disagree on the sign. In PBEsol the migration barrier is lower along the boundary. In RPBE the migration barrier is higher along the boundary. In r²SCAN the difference is within 0.05 eV of zero. They span 0.22 eV, or 157% of the largest.", "with_the_segregation_energy_counted": {"about": "That difference plus the segregation energy is the change in the activation energy of the flux that this defect carries, while it's dilute and in equilibrium with the perfect crystal. A strongly bound one soon fills its sites, and then gains less. Another defect may carry more.", "easiest_direction_less_the_perfect_crystal_eV": {"r²SCAN": -1.41, "PBEsol": -1.41, "RPBE": -1.17}, "agreement": "The methods agree on the sign. In r²SCAN, PBEsol and RPBE that flux has a lower activation energy along the boundary. They span 0.24 eV, or 17% of the largest."}, "log10_rates": {"about": "The common logarithm of (kT/h) exp(−E/kT), per second, with that migration barrier as E. The prefactor is assumed, and entropies and correlation are left out, so it may be off by a few powers of ten. It's for a defect that is already there.", "at_100_C": {"easiest direction": {"r²SCAN": 6.1, "PBEsol": 7.9, "RPBE": 6.3, "spread": 1.8}, "perfect crystal": {"r²SCAN": 5.6, "PBEsol": 6.0, "RPBE": 7.4, "spread": 1.8}}, "at_400_C": {"easiest direction": {"r²SCAN": 9.4, "PBEsol": 10.4, "RPBE": 9.5, "spread": 1.0}, "perfect crystal": {"r²SCAN": 9.1, "PBEsol": 9.3, "RPBE": 10.1, "spread": 1.0}}}}, "structures": {"of": "N as an interstitial, at the boundary, relaxed in r²SCAN", "cell_A": [[8.5913, 0.0, 0.0], [0.0, 9.056, 0.0], [0.0, 0.0, 26.1439]], "boundary_at_z_A": 13.07, "symbols": "Al Ni Ni Al Al Al Al Ni Al Ni Ni Al Al Al Al Ni Al Ni Ni Al Al Al Al Ni Ni Al Ni Ni Al Ni Al Al Ni Al Ni Ni Al Al Ni Al Ni Ni Al Ni Al Al Ni Al Ni Ni Al Al Ni Al Ni Ni Al Ni Al Al Ni Al Ni Ni Al Al Ni Al Ni Ni Al Ni Ni Al Ni Ni Al Ni Al Al Ni Al Ni Ni Al Al Ni Al Ni Ni Al Ni Al Al Ni Al Ni Ni Al Al Ni Al Ni Ni Al Ni Al Al Ni Al Ni Ni Al Al Ni Al Ni Ni Al Ni Ni Al Ni Ni Al Ni Al Al Ni Al Ni Ni Al Al Ni Al Ni Ni Al Ni Al Al Ni Al Ni Ni Al Al Ni Al Ni Ni Al Ni Al Al Ni Al Ni Ni Al Al Ni Al Ni Ni Al Ni N", "lowest_form_A": [[1.43, 5.4, 0.0], [0.0, 1.01, 0.0], [0.0, 7.2, 1.18], [1.43, 2.71, 1.27], [1.43, 0.0, 1.85], [1.43, 0.0, 24.29], [1.43, 2.71, 24.87], [0.0, 7.2, 24.96], [4.3, 5.4, 0.0], [2.86, 1.01, 0.0], [2.86, 7.2, 1.18], [4.3, 2.71, 1.27], [4.3, 0.0, 1.85], [4.3, 0.0, 24.29], [4.3, 2.71, 24.87], [2.86, 7.2, 24.96], [7.16, 5.4, 0.0], [5.73, 1.01, 0.0], [5.73, 7.2, 1.18], [7.16, 2.71, 1.27], [7.16, 0.0, 1.85], [7.16, 0.0, 24.29], [7.16, 2.71, 24.87], [5.73, 7.2, 24.96], [0.0, 4.58, 2.0], [1.43, 6.35, 2.92], [0.0, 1.78, 2.96], [0.0, 8.19, 3.74], [1.43, 3.64, 3.85], [0.0, 5.46, 4.73], [1.43, 0.92, 4.73], [1.43, 7.3, 5.59], [0.01, 2.73, 5.66], [1.43, 4.57, 6.54], [0.0, 0.05, 6.52], [-0.0, 6.41, 7.4], [1.43, 1.84, 7.48], [1.43, 8.23, 8.32], [0.02, 3.67, 8.38], [1.43, 5.51, 9.22], [-0.02, 0.94, 9.34], [-0.04, 7.38, 10.07], [1.43, 2.76, 10.19], [-0.03, 4.57, 11.15], [1.43, 9.19, 11.21], [1.44, 6.66, 11.72], [-0.05, 1.9, 11.91], [1.44, 3.38, 13.26], [-0.03, 8.12, 13.09], [-0.06, 1.76, 14.28], [1.44, 6.12, 14.19], [1.44, 8.98, 14.94], [-0.08, 4.41, 15.19], [1.44, 2.65, 16.01], [0.05, 7.17, 15.99], [0.02, 0.81, 16.82], [1.44, 5.35, 16.93], [-0.01, 3.56, 17.83], [1.44, 8.09, 17.8], [1.43, 1.73, 18.67], [0.01, 6.3, 18.77], [1.43, 4.48, 19.63], [0.01, -0.06, 19.61], [0.0, 2.66, 20.47], [1.43, 7.23, 20.57], [1.43, 0.86, 21.41], [0.0, 5.41, 21.44], [1.43, 3.6, 22.3], [0.0, 8.15, 22.41], [0.0, 1.75, 23.17], [1.43, 6.33, 23.24], [0.0, 4.56, 24.14], [2.86, 4.58, 2.01], [4.3, 6.35, 2.92], [2.86, 1.78, 2.96], [2.86, 8.19, 3.74], [4.3, 3.64, 3.85], [2.86, 5.46, 4.73], [4.3, 0.92, 4.73], [4.3, 7.3, 5.59], [2.86, 2.73, 5.66], [4.29, 4.56, 6.55], [2.86, 0.05, 6.52], [2.87, 6.41, 7.4], [4.29, 1.85, 7.48], [4.31, 8.23, 8.3], [2.85, 3.67, 8.38], [4.3, 5.48, 9.24], [2.88, 0.94, 9.34], [2.91, 7.38, 10.07], [4.3, 2.8, 10.17], [2.9, 4.57, 11.15], [4.32, 9.11, 11.22], [4.32, 6.44, 11.8], [2.92, 1.9, 11.91], [4.32, 3.64, 13.13], [2.9, 8.12, 13.09], [2.93, 1.76, 14.28], [4.31, 6.28, 14.34], [4.31, 8.96, 15.0], [2.95, 4.41, 15.19], [4.32, 2.62, 16.04], [2.82, 7.17, 15.99], [2.86, 0.81, 16.83], [4.3, 5.38, 16.97], [2.88, 3.56, 17.83], [4.28, 8.09, 17.81], [4.3, 1.73, 18.68], [2.85, 6.3, 18.77], [4.3, 4.49, 19.63], [2.86, -0.06, 19.61], [2.87, 2.66, 20.47], [4.29, 7.23, 20.56], [4.3, 0.86, 21.41], [2.86, 5.41, 21.44], [4.3, 3.6, 22.3], [2.86, 8.15, 22.41], [2.86, 1.75, 23.17], [4.3, 6.33, 23.24], [2.86, 4.56, 24.14], [5.73, 4.58, 2.01], [7.16, 6.35, 2.92], [5.73, 1.78, 2.97], [5.73, 8.19, 3.74], [7.16, 3.64, 3.85], [5.73, 5.46, 4.74], [7.16, 0.92, 4.73], [7.16, 7.3, 5.59], [5.73, 2.74, 5.67], [7.17, 4.56, 6.54], [5.73, 0.05, 6.52], [5.73, 6.39, 7.4], [7.16, 1.84, 7.48], [7.15, 8.23, 8.3], [5.73, 3.66, 8.34], [7.16, 5.48, 9.24], [5.73, 0.96, 9.34], [5.73, 7.36, 10.07], [7.16, 2.8, 10.17], [5.73, 4.54, 11.12], [7.14, 9.11, 11.22], [7.14, 6.44, 11.8], [5.73, 1.91, 11.9], [7.14, 3.64, 13.13], [5.73, 8.09, 13.11], [5.73, 1.76, 14.27], [7.15, 6.28, 14.34], [7.15, 8.96, 15.0], [5.73, 4.42, 15.14], [7.14, 2.62, 16.04], [5.73, 7.19, 16.06], [5.73, 0.79, 16.86], [7.16, 5.38, 16.97], [5.73, 3.56, 17.84], [7.18, 8.09, 17.81], [7.17, 1.72, 18.68], [5.73, 6.31, 18.77], [7.16, 4.49, 19.63], [5.73, -0.06, 19.61], [5.73, 2.66, 20.48], [7.16, 7.23, 20.56], [7.16, 0.86, 21.41], [5.73, 5.42, 21.43], [7.16, 3.6, 22.3], [5.73, 8.15, 22.41], [5.73, 1.75, 23.17], [7.16, 6.33, 23.24], [5.73, 4.56, 24.14], [1.44, 5.02, 12.48]], "top_of_the_easiest_route_A": [[1.43, 5.4, 0.0], [0.0, 1.01, 0.0], [0.0, 7.2, 1.18], [1.43, 2.71, 1.27], [1.43, 0.0, 1.85], [1.43, 0.0, 24.29], [1.43, 2.71, 24.87], [0.0, 7.2, 24.96], [4.3, 5.4, 0.0], [2.86, 1.01, 0.0], [2.86, 7.2, 1.18], [4.3, 2.71, 1.27], [4.3, 0.0, 1.85], [4.3, 0.0, 24.29], [4.3, 2.71, 24.87], [2.86, 7.2, 24.96], [7.16, 5.4, 0.0], [5.73, 1.01, 0.0], [5.73, 7.2, 1.18], [7.16, 2.71, 1.27], [7.16, 0.0, 1.85], [7.16, 0.0, 24.29], [7.16, 2.71, 24.87], [5.73, 7.2, 24.96], [0.0, 4.57, 2.01], [1.43, 6.34, 2.91], [-0.0, 1.77, 2.97], [0.0, 8.17, 3.74], [1.43, 3.62, 3.85], [0.0, 5.44, 4.72], [1.43, 0.89, 4.74], [1.44, 7.26, 5.59], [0.0, 2.7, 5.68], [1.44, 4.53, 6.54], [0.0, -0.0, 6.53], [0.0, 6.36, 7.4], [1.44, 1.79, 7.48], [1.44, 8.16, 8.33], [0.0, 3.62, 8.34], [1.44, 5.43, 9.23], [0.0, 0.88, 9.34], [0.01, 7.28, 10.11], [1.43, 2.72, 10.17], [-0.04, 4.49, 11.05], [1.43, 9.06, 11.21], [1.45, 6.37, 11.8], [-0.02, 1.86, 11.89], [1.44, 3.6, 13.07], [0.03, 8.02, 13.07], [-0.02, 1.86, 14.26], [1.44, 6.37, 14.34], [1.43, 9.06, 14.94], [-0.03, 4.49, 15.1], [1.43, 2.72, 15.98], [0.01, 7.28, 16.04], [0.0, 0.88, 16.81], [1.44, 5.43, 16.92], [0.0, 3.62, 17.81], [1.44, 8.16, 17.81], [1.43, 1.79, 18.66], [0.01, 6.35, 18.75], [1.44, 4.52, 19.61], [0.0, -0.0, 19.61], [0.0, 2.7, 20.47], [1.44, 7.26, 20.55], [1.43, 0.89, 21.41], [0.0, 5.44, 21.42], [1.43, 3.62, 22.3], [0.0, 8.17, 22.41], [-0.0, 1.77, 23.18], [1.43, 6.34, 23.23], [0.0, 4.57, 24.14], [2.86, 4.57, 2.01], [4.3, 6.34, 2.92], [2.86, 1.77, 2.97], [2.86, 8.17, 3.74], [4.3, 3.62, 3.85], [2.86, 5.44, 4.72], [4.3, 0.89, 4.74], [4.3, 7.26, 5.59], [2.86, 2.69, 5.66], [4.29, 4.53, 6.54], [2.86, 0.0, 6.53], [2.86, 6.35, 7.4], [4.3, 1.79, 7.48], [4.3, 8.17, 8.33], [2.87, 3.61, 8.36], [4.3, 5.43, 9.23], [2.86, 0.89, 9.33], [2.86, 7.3, 10.11], [4.31, 2.71, 10.16], [2.9, 4.47, 11.07], [4.31, 9.06, 11.19], [4.28, 6.37, 11.8], [2.88, 1.85, 11.89], [4.33, 3.58, 13.07], [2.9, 8.28, 13.07], [2.88, 1.85, 14.25], [4.28, 6.37, 14.35], [4.31, 9.06, 14.96], [2.9, 4.47, 15.07], [4.31, 2.71, 15.99], [2.86, 7.3, 16.04], [2.86, 0.89, 16.82], [4.3, 5.43, 16.92], [2.87, 3.61, 17.79], [4.3, 8.17, 17.81], [4.3, 1.79, 18.67], [2.86, 6.35, 18.74], [4.29, 4.53, 19.61], [2.86, 0.0, 19.61], [2.87, 2.69, 20.48], [4.3, 7.26, 20.55], [4.3, 0.89, 21.41], [2.86, 5.44, 21.42], [4.3, 3.62, 22.3], [2.86, 8.17, 22.41], [2.86, 1.77, 23.18], [4.3, 6.34, 23.23], [2.86, 4.57, 24.14], [5.73, 4.57, 2.01], [7.16, 6.34, 2.92], [5.73, 1.77, 2.97], [5.73, 8.17, 3.74], [7.16, 3.62, 3.85], [5.73, 5.44, 4.73], [7.16, 0.89, 4.74], [7.16, 7.26, 5.59], [5.73, 2.7, 5.67], [7.16, 4.53, 6.53], [5.73, -0.0, 6.54], [5.73, 6.36, 7.4], [7.16, 1.79, 7.47], [7.16, 8.16, 8.33], [5.73, 3.61, 8.33], [7.16, 5.43, 9.22], [5.74, 0.88, 9.33], [5.74, 7.28, 10.1], [7.16, 2.72, 10.14], [5.72, 4.49, 11.1], [7.17, 9.04, 11.21], [7.17, 6.34, 11.8], [5.77, 1.85, 11.89], [7.18, 3.69, 13.07], [5.69, 8.01, 13.07], [5.77, 1.85, 14.26], [7.17, 6.34, 14.34], [7.17, 9.04, 14.93], [5.72, 4.49, 15.05], [7.16, 2.72, 16.01], [5.74, 7.28, 16.05], [5.74, 0.88, 16.82], [7.16, 5.43, 16.93], [5.73, 3.61, 17.81], [7.16, 8.16, 17.82], [7.16, 1.79, 18.67], [5.73, 6.35, 18.75], [7.16, 4.53, 19.61], [5.73, -0.0, 19.61], [5.73, 2.7, 20.47], [7.16, 7.26, 20.55], [7.16, 0.89, 21.41], [5.73, 5.44, 21.42], [7.16, 3.62, 22.29], [5.73, 8.17, 22.41], [5.73, 1.77, 23.17], [7.16, 6.34, 23.23], [5.73, 4.57, 24.14], [2.62, 5.3, 13.08]]}, "run_times": ["search for forms and paths on the learned potential PET-MAD (169 atoms): 1,356 s on 16 vCPUs (Intel Xeon).", "r²SCAN relaxations of forms, paths and saddles in the DFT code, 31 runs (129 to 169 atoms): 94 to 12,638 s each on 8 vCPUs (AMD EPYC, Intel Xeon).", "search for forms and paths on the learned potential PET-MAD, 13 runs (129 to 169 atoms): 2 to 901 s each on 8 vCPUs (AMD EPYC, Intel Xeon).", "r²SCAN single point, with a search for lower electronic states, in the DFT code, 12 runs (169 atoms): 44 to 76 s each on one H100.", "PBEsol stresses of the perfect crystal, for its lattice, in the DFT code (2 atoms): 5 s on 16 vCPUs (AMD EPYC).", "PBEsol single point, with a search for lower electronic states, in the DFT code, 5 runs (169 atoms): 23 to 27 s each on one H100.", "RPBE stresses of the perfect crystal, for its lattice, in the DFT code (2 atoms): 7 s on 16 vCPUs (AMD EPYC).", "RPBE single point, with a search for lower electronic states, in the DFT code, 6 runs (129 to 169 atoms): 24 to 33 s each on one H100.", "r²SCAN single point, with a search for lower electronic states, in the DFT code, 4 runs (129 to 168 atoms): 257 to 787 s each on 16 vCPUs (AMD EPYC).", "PBEsol single point, with a search for lower electronic states, in the DFT code, 3 runs (129 to 168 atoms): 129 to 696 s each on 16 vCPUs (Intel Xeon).", "RPBE single point, with a search for lower electronic states, in the DFT code, 2 runs (129 to 168 atoms): 179 to 708 s each on 16 vCPUs (AMD EPYC, Intel Xeon).", "r²SCAN single point, with a search for lower electronic states, in the DFT code (128 atoms): 31 s on one H200.", "PBEsol single point, with a search for lower electronic states, in the DFT code (128 atoms): 17 s on one H200.", "RPBE single point, with a search for lower electronic states, in the DFT code (128 atoms): 22 s on one H200."]}